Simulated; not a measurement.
{"series": "Local modes of N_i(0) across hosts", "what_changes": "the host", "about": "These values are gathered from the members' own records, and the series may have further members that aren't given here. A pair of members is compared in the methods that have both. The methods disagree on it if two put it in opposite orders, each by more than any stated margin, and it's otherwise too close to tell if one is within that margin. Signs are counted likewise. A percentage is null where the mean size is within the margin. Agreement between methods doesn't show that they're right.", "quantities": [{"quantity": "the harmonic wavenumber of the highest local vibrational mode of the defect's light atoms and their neighbours, in cm⁻¹", "methods_and_checks": ["Plane-wave PAW DFT in VASP, by finite displacements, in cells of 64 to 224 sites. Each method relaxes the defect itself, on one fixed lattice. A mode counts as local only outside the host's phonon bands, so a defect with none may still vibrate faster than one whose mode lies in a gap between them. Another method's value is for the mode that is highest in r²SCAN, though it may not be that method's own highest. It's r²SCAN's value times their ratio, which may be from a smaller cell or fewer k-points. A small v is a vacancy. For modes of heavier atoms, r²SCAN passed a check against 45 measured lines in semiconductors, with none in an oxide. It found no mode for one. Its harmonic values of the rest were 2.0% off on average and 9% at worst, and its changes between defects in one host were 8% off, with the right sign in 269 of the 270 that were over 3%. HSE06 was about 2% off, and PBEsol and RPBE 3 to 4% too low."], "members": [{"member": "3C-SiC", "note": "In r²SCAN it lies 36% above the host's phonon bands. The light atom with the largest share is N (46%), which is nearest to C at 1.39 Å and Si at 1.69 Å.", "r²SCAN": 1314.0, "HSE06": 1348.0, "PBEsol": 1306.0, "RPBE": 1295.0}, {"member": "4H-SiC", "note": "In r²SCAN it lies 39% above the host's phonon bands. The light atom with the largest share is N (47%), which is nearest to C at 1.38 Å and Si at 1.68 Å.", "r²SCAN": 1331.0, "HSE06": 1366.0, "PBEsol": 1325.0, "RPBE": 1312.0}, {"member": "Hf₀.₅Zr₀.₅O₂ in hafnia's polar orthorhombic form, with Hf and Zr in alternate (001) planes", "note": "In r²SCAN it lies 45% above the host's phonon bands. The light atom with the largest share is N (57%), which is nearest to O at 1.35 Å and Hf at 2.11 Å.", "r²SCAN": 1140.0, "HSE06": 1223.0, "PBEsol": 1141.0, "RPBE": 1113.0}, {"member": "bixbyite In₂O₃", "note": "In r²SCAN it lies 84% above the host's phonon bands. The light atom with the largest share is N (50%), which is nearest to O at 1.35 Å and In at 2.13 Å.", "r²SCAN": 1158.0, "HSE06": 1255.0, "PBEsol": 1155.0, "RPBE": 1130.0}, {"member": "crystalline InGaZnO₄, with Ga and Zn ordered in rows", "note": "In r²SCAN it lies 67% above the host's phonon bands. The light atom with the largest share is N (52%), which is nearest to O at 1.35 Å and Ga at 1.91 Å.", "r²SCAN": 1165.0, "HSE06": 1246.0, "PBEsol": 1174.0, "RPBE": 1151.0}, {"member": "cubic BN", "note": "In r²SCAN it lies 30% above the host's phonon bands. The light atom with the largest share is N (49%), which is nearest to N at 1.27 Å and B at 1.43 Å. It probably has at least one mode outside the host's bands that wasn't calculated, and so isn't listed.", "r²SCAN": 1712.0, "HSE06": 1763.0, "PBEsol": 1686.0, "RPBE": 1683.0}, {"member": "diamond", "note": "In r²SCAN it lies 39% above the host's phonon bands. The light atom with the largest share is N (47%), which is nearest to C at 1.27 Å and C at 1.38 Å. It probably has at least one mode outside the host's bands that wasn't calculated, and so isn't listed.", "r²SCAN": 1879.0, "HSE06": 1896.0, "PBEsol": 1846.0, "RPBE": 1850.0}, {"member": "monoclinic HfO₂", "note": "In r²SCAN it lies 21% above the host's phonon bands. The light atom with the largest share is N (48%), which is nearest to O at 1.40 Å and Hf at 2.19 Å.", "r²SCAN": 996.0, "HSE06": 1078.0, "PBEsol": 1007.0, "RPBE": 967.0}, {"member": "silicon", "note": "In r²SCAN it lies 71% above the host's phonon bands. The light atom with the largest share is N (76%), which is nearest to Si at 1.73 Å and Si at 1.76 Å.", "r²SCAN": 888.0, "HSE06": 892.0, "PBEsol": 868.0, "RPBE": 862.0}, {"member": "wurtzite AlN", "note": "In r²SCAN it lies 38% above the host's phonon bands. The light atom with the largest share is N (44%), which is nearest to N at 1.38 Å and Al at 1.84 Å.", "r²SCAN": 1240.0, "HSE06": 1306.0, "PBEsol": 1230.0, "RPBE": 1216.0}, {"member": "wurtzite GaN", "note": "In r²SCAN it lies 70% above the host's phonon bands. The light atom with the largest share is N (48%), which is nearest to N at 1.35 Å and Ga at 1.89 Å.", "r²SCAN": 1258.0, "HSE06": 1323.0, "PBEsol": 1256.0, "RPBE": 1245.0}, {"member": "wurtzite ZnO", "note": "In r²SCAN it lies 89% above the host's phonon bands. The light atom with the largest share is N (55%), which is nearest to O at 1.37 Å and Zn at 1.93 Å.", "r²SCAN": 1102.0, "HSE06": 1196.0, "PBEsol": 1106.0, "RPBE": 1095.0}, {"member": "zinc-blende GaAs", "note": "In r²SCAN it lies 170% above the host's phonon bands. The light atom with the largest share is N (87%), which is nearest to As at 1.79 Å and Ga at 1.90 Å.", "r²SCAN": 769.0, "HSE06": 786.0, "PBEsol": 751.0, "RPBE": 743.0}, {"member": "α-Al₂O₃", "note": "In r²SCAN it lies 51% above the host's phonon bands. The light atom with the largest share is N (50%), which is nearest to O at 1.33 Å and Al at 1.87 Å.", "r²SCAN": 1322.0, "HSE06": 1417.0, "PBEsol": 1284.0, "RPBE": 1264.0}, {"member": "α-quartz SiO₂", "note": "In r²SCAN it lies 4% above the host's phonon bands, but so near them that the longest longitudinal optical waves, which the cell lacks, may reach it. The light atom with the largest share is N (53%), which is nearest to O at 1.32 Å and Si at 1.74 Å.", "r²SCAN": 1280.0, "HSE06": 1361.0, "PBEsol": 1282.0, "RPBE": 1252.0}, {"member": "β-Ga₂O₃", "note": "In r²SCAN it lies 55% above the host's phonon bands. The light atom with the largest share is N (52%), which is nearest to O at 1.33 Å and Ga at 1.89 Å.", "r²SCAN": 1252.0, "HSE06": 1339.0, "PBEsol": 1250.0, "RPBE": 1231.0}, {"member": "β-Si₃N₄", "note": "In r²SCAN it lies 37% above the host's phonon bands. The light atom with the largest share is N (51%), which is nearest to N at 1.32 Å and Si at 1.68 Å.", "r²SCAN": 1536.0, "HSE06": 1600.0, "PBEsol": 1512.0, "RPBE": 1493.0}], "agreement": {"margin": 10.0, "all methods": {"on_each_member's_sign": {"agree": 17, "disagree": 0}, "on_each_pair's_order": {"agree": 127, "disagree": 4, "too_close_to_tell": 5}}, "HSE06 against r²SCAN": {"on_each_member's_sign": {"agree": 17, "disagree": 0}, "on_each_pair's_order": {"agree": 129, "disagree": 1, "too_close_to_tell": 6}, "mean_difference": 61.9, "mean_absolute_difference_as_percent_of_the_mean_size": 4.9, "mean_absolute_difference_in_changes_between_members_as_percent_of_their_mean_size": 11.5}, "PBEsol against r²SCAN": {"on_each_member's_sign": {"agree": 17, "disagree": 0}, "on_each_pair's_order": {"agree": 131, "disagree": 0, "too_close_to_tell": 5}, "mean_difference": -9.59, "mean_absolute_difference_as_percent_of_the_mean_size": 1.0, "mean_absolute_difference_in_changes_between_members_as_percent_of_their_mean_size": 5.6}, "RPBE against r²SCAN": {"on_each_member's_sign": {"agree": 17, "disagree": 0}, "on_each_pair's_order": {"agree": 131, "disagree": 0, "too_close_to_tell": 5}, "mean_difference": -25.9, "mean_absolute_difference_as_percent_of_the_mean_size": 2.1, "mean_absolute_difference_in_changes_between_members_as_percent_of_their_mean_size": 4.0}}}]}